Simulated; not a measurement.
{"series": "Adsorption of SiCl4 on β-Si₃N₄(0001)", "what_changes": "how the surface is ended", "about": "These values are gathered from the members' own records, and the series may have further members that aren't given here. A pair of members is compared in the methods that have both. The methods disagree on it if two put it in opposite orders, each by more than any stated margin, and it's otherwise too close to tell if one is within that margin. Signs are counted likewise. A percentage is null where the mean size is within the margin. Agreement between methods doesn't show that they're right.", "quantities": [{"quantity": "adsorption energy, in eV", "methods_and_checks": ["Plane-wave PAW DFT, with one adsorbate in a periodic slab's cell. A learned potential proposed the poses, r²SCAN+rVV10 relaxed the best, and the other functionals took its lowest structure, which they relaxed again on metals and left as it was elsewhere, so another form may be lower in them. Each value is for the lowest structure found in which the adsorbate stays whole, counted from the clean slab and the free adsorbate, and is negative for binding. A member that reacted in every start, or in effect in its lowest structure, is missing. Reactions weren't searched for and no barrier was calculated, so a member with no remark on a lower product may be only metastable too. Members can also differ in their cell, as each one's coverage shows, and unlike surfaces in their slab's thickness and in how fully they're ended."], "members": [{"member": "bare β-Si₃N₄(0001)", "note": "0.7 per nm²; Si bonded to the surface's N at 1.72 Å; counted from a metastable form of the clean slab; the search also met a lower product of a reaction, at -3.32 eV in r²SCAN+rVV10; its class is unchecked against measurements", "r²SCAN+rVV10": -2.9, "rev-vdW-DF2": -2.62, "RPBE-D3": -2.29, "HSE06-D3": -3.26, "ωB97M-V": -2.96}, {"member": "β-Si₃N₄(0001) with 6.0 Cl and 6.0 NH per nm²", "note": "0.7 per nm²; no bond to the surface; its class is unchecked against measurements", "r²SCAN+rVV10": -0.31, "rev-vdW-DF2": -0.29, "RPBE-D3": -0.3, "HSE06-D3": -0.41, "ωB97M-V": -0.36}, {"member": "β-Si₃N₄(0001) with 6.0 F and 6.0 NH per nm²", "note": "0.7 per nm²; no bond to the surface; its class is unchecked against measurements", "r²SCAN+rVV10": -0.39, "rev-vdW-DF2": -0.32, "RPBE-D3": -0.35, "HSE06-D3": -0.46, "ωB97M-V": -0.42}, {"member": "β-Si₃N₄(0001) with 6.0 Si–H and 6.0 NH per nm²", "note": "0.7 per nm²; no bond to the surface; its class is unchecked against measurements", "r²SCAN+rVV10": -0.38, "rev-vdW-DF2": -0.35, "RPBE-D3": -0.43, "HSE06-D3": -0.53, "ωB97M-V": -0.45}, {"member": "β-Si₃N₄(0001) with 6.0 NH₂ and 6.0 NH per nm²", "note": "0.7 per nm²; Si bonded to the surface's N at 1.72 Å, hydrogen-bonded, with 1 N–H bond of the slab opened; its class is unchecked against measurements", "r²SCAN+rVV10": -0.6, "rev-vdW-DF2": -0.52, "RPBE-D3": -0.49, "HSE06-D3": -0.82, "ωB97M-V": -0.63}, {"member": "β-Si₃N₄(0001) with 6.0 OH and 6.0 NH per nm²", "note": "0.7 per nm²; no bond to the surface; counted from a metastable form of the clean slab; its class is unchecked against measurements", "r²SCAN+rVV10": -0.41, "rev-vdW-DF2": -0.34, "RPBE-D3": -0.37, "HSE06-D3": -0.48, "ωB97M-V": -0.45}], "agreement": {"margin": 0.05, "all methods": {"on_each_member's_sign": {"agree": 6, "disagree": 0}, "on_each_pair's_order": {"agree": 10, "disagree": 0, "too_close_to_tell": 5}}, "rev-vdW-DF2 against r²SCAN+rVV10": {"on_each_member's_sign": {"agree": 6, "disagree": 0}, "on_each_pair's_order": {"agree": 10, "disagree": 0, "too_close_to_tell": 5}, "mean_difference": 0.0917, "mean_absolute_difference_as_percent_of_the_mean_size": 11.0, "mean_absolute_difference_in_changes_between_members_as_percent_of_their_mean_size": 10.6}, "RPBE-D3 against r²SCAN+rVV10": {"on_each_member's_sign": {"agree": 6, "disagree": 0}, "on_each_pair's_order": {"agree": 11, "disagree": 0, "too_close_to_tell": 4}, "mean_difference": 0.127, "mean_absolute_difference_as_percent_of_the_mean_size": 17.2, "mean_absolute_difference_in_changes_between_members_as_percent_of_their_mean_size": 26.4}, "HSE06-D3 against r²SCAN+rVV10": {"on_each_member's_sign": {"agree": 6, "disagree": 0}, "on_each_pair's_order": {"agree": 11, "disagree": 0, "too_close_to_tell": 4}, "mean_difference": -0.162, "mean_absolute_difference_as_percent_of_the_mean_size": 19.4, "mean_absolute_difference_in_changes_between_members_as_percent_of_their_mean_size": 14.3}, "ωB97M-V against r²SCAN+rVV10": {"on_each_member's_sign": {"agree": 6, "disagree": 0}, "on_each_pair's_order": {"agree": 12, "disagree": 0, "too_close_to_tell": 3}, "mean_difference": -0.0467, "mean_absolute_difference_as_percent_of_the_mean_size": 5.6, "mean_absolute_difference_in_changes_between_members_as_percent_of_their_mean_size": 2.2}}}]}